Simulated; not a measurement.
{"series": "Ideal strengths of hcp Co", "what_changes": "the load", "about": "These values are gathered from the members' own records, and the series may have further members that aren't given here. A pair of members is compared in the methods that have both. The methods disagree on it if two put it in opposite orders, each by more than any stated margin, and it's otherwise too close to tell if one is within that margin. Signs are counted likewise. A percentage is null where the mean size is within the margin. Agreement between methods doesn't show that they're right.", "quantities": [{"quantity": "the peak stress, in GPa", "methods_and_checks": [{"for": ["tension along [0 0 0 1]", "tension along [1 0 -1 0]", "tension along [1 0 -1 1]", "tension along [2 -1 -1 0]", "tension along [2 -1 -1 3]"], "about": "The ideal strength is the first peak of the true stress against the engineering strain, along a path that keeps the cell's periodicity and the symmetry that the load leaves. It is an upper bound for a crystal with no defects, and real ones usually fail far below it. Each functional followed its own path in VASP 6.6.1 (a patched build). On the cases calculated so far, the main method missed its check against published measurements, most of them taken from abstracts or at second hand: the limit in tension should be at least the strength of the best whiskers, nanowires and sheets, and was 2.4 times that at the median of 31 axes. But it was over 10% below in 5, mostly fcc metals along [1 1 0], whose measurements are themselves doubtful. Over all, the order was right in 84% of the pairs whose measurements differ by over 30%."}, {"for": ["compression along [0 0 0 1]", "compression along [1 0 -1 0]", "compression along [2 -1 -1 0]", "uniaxial strain normal to (0 0 0 1)", "uniaxial strain normal to (1 0 -1 0)", "uniaxial strain normal to (1 1 -2 0)", "biaxial tension in (0 0 0 1)", "biaxial tension in (1 0 -1 0)", "biaxial tension in (1 1 -2 0)", "hydrostatic tension"], "about": "The ideal strength is the first peak of the true stress against the engineering strain, along a path that keeps the cell's periodicity and the symmetry that the load leaves. It is an upper bound for a crystal with no defects, and real ones usually fail far below it. Each functional followed its own path in VASP 6.6.1 (a patched build). Values of this sort haven't been checked against measurements."}, {"for": ["shear on (0 0 0 1) along [1 -1 0 0]", "shear on (0 0 0 1) along [2 -1 -1 0]", "shear on (1 0 -1 0) along [-1 2 -1 0]", "shear on (1 0 -1 0) along [0 0 0 1]", "shear on (1 0 -1 1) along [-1 2 -1 0]", "shear on (1 1 -2 0) along [0 0 0 1]", "shear on (1 1 -2 2) along [-1 -1 2 3]", "shear on (1 1 -2 2) along [1 1 -2 -3]"], "about": "The ideal strength is the first peak of the true stress against the engineering strain, along a path that keeps the cell's periodicity and the symmetry that the load leaves. It is an upper bound for a crystal with no defects, and real ones usually fail far below it. Each functional followed its own path in VASP 6.6.1 (a patched build). On the cases calculated so far, the main method missed its check against published measurements, most of them taken from abstracts or at second hand: a crystal's lowest limit in shear differed from the stress at an indenter's first pop-in by 38% (1.9 GPa) at the median of 22 crystals, and was the higher in 12, and the order was right in 83% of the pairs whose measurements differ by over 30%."}], "members": [{"member": "tension along [0 0 0 1]", "note": "In PBEsol the path becomes unstable at about 10.4% strain and 30.0 GPa, which is 74% of its highest stress, by a soft phonon at q = (0.667, -0.333, 0.5). Beyond that the crystal would leave this path. It may fail there, or turn into a less symmetric form that carries more, which wasn't followed. r²SCAN wrongly puts hcp Co 33 meV an atom above fcc, and in it the basal planes gain about 4 meV an atom by pairing up, even with no load. Where the load's symmetry allows, its path falls into that form, so an early peak of its own is probably the functional's fault.", "PBEsol": 40.8, "r2SCAN": 38.1, "RPBE": 32.4}, {"member": "tension along [1 0 -1 0]", "note": "In PBEsol the path becomes unstable at about 10.4% strain and 24.1 GPa, which is 77% of its highest stress, by a long elastic wave that runs along about (1, 0, 0) in x, y and z and moves the atoms along (0, 0, 1). Beyond that the crystal would leave this path. It may fail there, or turn into a less symmetric form that carries more, which wasn't followed. r²SCAN wrongly puts hcp Co 33 meV an atom above fcc, and in it the basal planes gain about 4 meV an atom by pairing up, even with no load. Where the load's symmetry allows, its path falls into that form, so an early peak of its own is probably the functional's fault.", "PBEsol": 31.5, "r2SCAN": 23.8, "RPBE": 24.7}, {"member": "tension along [1 0 -1 1]", "note": "r²SCAN wrongly puts hcp Co 33 meV an atom above fcc, and in it the basal planes gain about 4 meV an atom by pairing up, even with no load. Where the load's symmetry allows, its path falls into that form, so an early peak of its own is probably the functional's fault.", "PBEsol": 17.7, "r2SCAN": 8.19, "RPBE": 12.8}, {"member": "tension along [2 -1 -1 0]", "note": "The functionals peak at very different strains, so they may not fail in the same way. r²SCAN wrongly puts hcp Co 33 meV an atom above fcc, and in it the basal planes gain about 4 meV an atom by pairing up, even with no load. Where the load's symmetry allows, its path falls into that form, so an early peak of its own is probably the functional's fault.", "PBEsol": 13.3, "r2SCAN": 3.34, "RPBE": 8.93}, {"member": "tension along [2 -1 -1 3]", "note": "In PBEsol the path becomes unstable at very roughly 7.9% strain and 18.2 GPa, which is 90% of its highest stress, by a long elastic wave that runs along about (1, 0, 0) in x, y and z and moves the atoms along (0, -0.8, -0.6). The tests place it only between 17.7 and 19.1 GPa. Beyond that the crystal would leave this path. It may fail there, or turn into a less symmetric form that carries more, which wasn't followed. r²SCAN wrongly puts hcp Co 33 meV an atom above fcc, and in it the basal planes gain about 4 meV an atom by pairing up, even with no load. Where the load's symmetry allows, its path falls into that form, so an early peak of its own is probably the functional's fault.", "PBEsol": 20.1, "r2SCAN": 12.1, "RPBE": 15.5}, {"member": "compression along [0 0 0 1]", "note": "r²SCAN wrongly puts hcp Co 33 meV an atom above fcc, and in it the basal planes gain about 4 meV an atom by pairing up, even with no load. Where the load's symmetry allows, its path falls into that form, so an early peak of its own is probably the functional's fault.", "PBEsol": 57.8, "r2SCAN": 45.9, "RPBE": 45.2}, {"member": "compression along [1 0 -1 0]", "note": "The functionals peak at very different strains, so they may not fail in the same way. r²SCAN wrongly puts hcp Co 33 meV an atom above fcc, and in it the basal planes gain about 4 meV an atom by pairing up, even with no load. Where the load's symmetry allows, its path falls into that form, so an early peak of its own is probably the functional's fault.", "PBEsol": 24.0, "r2SCAN": 4.69, "RPBE": 16.1}, {"member": "compression along [2 -1 -1 0]", "note": "In PBEsol the path becomes unstable at about 11.9% strain and 66.4 GPa, which is 20% of its highest stress, by a long elastic wave that runs along about (0, 0, 1) in x, y and z and moves the atoms along (1, 0, 0). Beyond that the crystal would leave this path. It may fail there, or turn into a less symmetric form that carries more, which wasn't followed. In PBEsol there is no peak. The stress hadn't clearly fallen at a strain of 30.0%, where the path was ended. Its highest was 335.3 GPa. In PBEsol the structure changes abruptly, or the stress dips, just past 25.5% strain and 245.4 GPa, so its highest stress may be another form's. r²SCAN wrongly puts hcp Co 33 meV an atom above fcc, and in it the basal planes gain about 4 meV an atom by pairing up, even with no load. Where the load's symmetry allows, its path falls into that form, so an early peak of its own is probably the functional's fault.", "r2SCAN": 371.2, "RPBE": 250.6}, {"member": "shear on (0 0 0 1) along [1 -1 0 0]", "note": "r²SCAN wrongly puts hcp Co 33 meV an atom above fcc, and in it the basal planes gain about 4 meV an atom by pairing up, even with no load. Where the load's symmetry allows, its path falls into that form, so an early peak of its own is probably the functional's fault.", "PBEsol": 7.86, "r2SCAN": 3.77, "RPBE": 5.45}, {"member": "shear on (0 0 0 1) along [2 -1 -1 0]", "note": "In PBEsol the path becomes unstable at very roughly 10.6% strain and 9.45 GPa, which is 90% of its highest stress, by a long elastic wave that runs along about (-0.5, 0, 0.9) in x, y and z and moves the atoms along (0, 1, 0). The tests place it only between 9.41 and 10.0 GPa. Beyond that the crystal would leave this path. It may fail there, or turn into a less symmetric form that carries more, which wasn't followed. r²SCAN wrongly puts hcp Co 33 meV an atom above fcc, and in it the basal planes gain about 4 meV an atom by pairing up, even with no load. Where the load's symmetry allows, its path falls into that form, so an early peak of its own is probably the functional's fault.", "PBEsol": 10.5, "r2SCAN": 6.2, "RPBE": 8.04}, {"member": "shear on (1 0 -1 0) along [-1 2 -1 0]", "note": "The functionals peak at very different strains, so they may not fail in the same way. r²SCAN wrongly puts hcp Co 33 meV an atom above fcc, and in it the basal planes gain about 4 meV an atom by pairing up, even with no load. Where the load's symmetry allows, its path falls into that form, so an early peak of its own is probably the functional's fault.", "PBEsol": 9.46, "r2SCAN": 2.24, "RPBE": 6.39}, {"member": "shear on (1 0 -1 0) along [0 0 0 1]", "note": "r²SCAN wrongly puts hcp Co 33 meV an atom above fcc, and in it the basal planes gain about 4 meV an atom by pairing up, even with no load. Where the load's symmetry allows, its path falls into that form, so an early peak of its own is probably the functional's fault.", "PBEsol": 8.46, "r2SCAN": 3.96, "RPBE": 5.8}, {"member": "shear on (1 0 -1 1) along [-1 2 -1 0]", "note": "The functionals peak at very different strains, so they may not fail in the same way. r²SCAN wrongly puts hcp Co 33 meV an atom above fcc, and in it the basal planes gain about 4 meV an atom by pairing up, even with no load. Where the load's symmetry allows, its path falls into that form, so an early peak of its own is probably the functional's fault.", "PBEsol": 9.0, "r2SCAN": 4.26, "RPBE": 6.14}, {"member": "shear on (1 1 -2 0) along [0 0 0 1]", "note": "In PBEsol the path becomes unstable at very roughly 10.9% strain and 10.2 GPa, which is 87% of its highest stress, by a long elastic wave that runs along about (-0.8, 0, 0.6) in x, y and z and moves the atoms along (0, -1, 0). The tests place it only between 10.0 and 10.9 GPa. Beyond that the crystal would leave this path. It may fail there, or turn into a less symmetric form that carries more, which wasn't followed. r²SCAN wrongly puts hcp Co 33 meV an atom above fcc, and in it the basal planes gain about 4 meV an atom by pairing up, even with no load. Where the load's symmetry allows, its path falls into that form, so an early peak of its own is probably the functional's fault.", "PBEsol": 11.7, "r2SCAN": 6.8, "RPBE": 8.98}, {"member": "shear on (1 1 -2 2) along [-1 -1 2 3]", "note": "The functionals peak at very different strains, so they may not fail in the same way. r²SCAN wrongly puts hcp Co 33 meV an atom above fcc, and in it the basal planes gain about 4 meV an atom by pairing up, even with no load. Where the load's symmetry allows, its path falls into that form, so an early peak of its own is probably the functional's fault.", "PBEsol": 12.7, "r2SCAN": 7.1, "RPBE": 9.62}, {"member": "shear on (1 1 -2 2) along [1 1 -2 -3]", "note": "The functionals peak at very different strains, so they may not fail in the same way. r²SCAN wrongly puts hcp Co 33 meV an atom above fcc, and in it the basal planes gain about 4 meV an atom by pairing up, even with no load. Where the load's symmetry allows, its path falls into that form, so an early peak of its own is probably the functional's fault.", "PBEsol": 11.4, "r2SCAN": 3.46, "RPBE": 7.84}, {"member": "uniaxial strain normal to (0 0 0 1)", "note": "In PBEsol the path becomes unstable at about 10.7% strain and 32.0 GPa, which is 77% of its highest stress, by a soft phonon at q = (0.667, -0.333, 0.5). Beyond that the crystal would leave this path. It may fail there, or turn into a less symmetric form that carries more, which wasn't followed. r²SCAN wrongly puts hcp Co 33 meV an atom above fcc, and in it the basal planes gain about 4 meV an atom by pairing up, even with no load. Where the load's symmetry allows, its path falls into that form, so an early peak of its own is probably the functional's fault.", "PBEsol": 41.6, "r2SCAN": 37.1, "RPBE": 32.6}, {"member": "uniaxial strain normal to (1 0 -1 0)", "note": "In PBEsol the path becomes unstable at about 12.4% strain and 31.2 GPa, which is 81% of its highest stress, by a long elastic wave that runs along about (1, 0, 0) in x, y and z and moves the atoms along (0, 0, 1). Beyond that the crystal would leave this path. It may fail there, or turn into a less symmetric form that carries more, which wasn't followed. r²SCAN wrongly puts hcp Co 33 meV an atom above fcc, and in it the basal planes gain about 4 meV an atom by pairing up, even with no load. Where the load's symmetry allows, its path falls into that form, so an early peak of its own is probably the functional's fault.", "PBEsol": 38.7, "r2SCAN": 32.2, "RPBE": 30.2}, {"member": "uniaxial strain normal to (1 1 -2 0)", "note": "In PBEsol the path becomes unstable at about 11.8% strain and 26.1 GPa, which is 75% of its highest stress, by a long elastic wave that runs along about (-0.3, -0.5, 0.8) in x, y and z and moves the atoms along (0.3, 0.5, 0.8). Beyond that the crystal would leave this path. It may fail there, or turn into a less symmetric form that carries more, which wasn't followed. The functionals peak at very different strains, so they may not fail in the same way. r²SCAN wrongly puts hcp Co 33 meV an atom above fcc, and in it the basal planes gain about 4 meV an atom by pairing up, even with no load. Where the load's symmetry allows, its path falls into that form, so an early peak of its own is probably the functional's fault.", "PBEsol": 34.7, "r2SCAN": 10.6, "RPBE": 27.4}, {"member": "biaxial tension in (0 0 0 1)", "note": "r²SCAN wrongly puts hcp Co 33 meV an atom above fcc, and in it the basal planes gain about 4 meV an atom by pairing up, even with no load. Where the load's symmetry allows, its path falls into that form, so an early peak of its own is probably the functional's fault.", "PBEsol": 28.1, "r2SCAN": 21.9, "RPBE": 21.8}, {"member": "biaxial tension in (1 0 -1 0)", "note": "In PBEsol the path becomes unstable at about 6.8% strain and 21.1 GPa, which is 84% of its highest stress, by a soft phonon at q = (0.5, 0, 0). Beyond that the crystal would leave this path. It may fail there, or turn into a less symmetric form that carries more, which wasn't followed. The functionals peak at very different strains, so they may not fail in the same way. r²SCAN wrongly puts hcp Co 33 meV an atom above fcc, and in it the basal planes gain about 4 meV an atom by pairing up, even with no load. Where the load's symmetry allows, its path falls into that form, so an early peak of its own is probably the functional's fault.", "PBEsol": 25.2, "r2SCAN": 5.68, "RPBE": 17.2}, {"member": "biaxial tension in (1 1 -2 0)", "note": "In PBEsol the path becomes unstable at about 11.2% strain and 30.7 GPa, which is 79% of its highest stress, by a long elastic wave that runs along about (0, 0, 1) in x, y and z and moves the atoms along (1, 0, 0). Beyond that the crystal would leave this path. It may fail there, or turn into a less symmetric form that carries more, which wasn't followed. r²SCAN wrongly puts hcp Co 33 meV an atom above fcc, and in it the basal planes gain about 4 meV an atom by pairing up, even with no load. Where the load's symmetry allows, its path falls into that form, so an early peak of its own is probably the functional's fault.", "PBEsol": 39.1, "r2SCAN": 38.1, "RPBE": 31.3}, {"member": "hydrostatic tension", "note": "In PBEsol the path becomes unstable at about 6.3% strain and 28.6 GPa, which is 77% of its highest stress, by a soft phonon at Γ. Beyond that the crystal would leave this path. It may fail there, or turn into a less symmetric form that carries more, which wasn't followed. r²SCAN wrongly puts hcp Co 33 meV an atom above fcc, and in it the basal planes gain about 4 meV an atom by pairing up, even with no load. Where the load's symmetry allows, its path falls into that form, so an early peak of its own is probably the functional's fault.", "PBEsol": 37.3, "r2SCAN": 30.8, "RPBE": 29.5}], "agreement": {"margin": 0.2, "all methods": {"on_each_member's_sign": {"agree": 23, "disagree": 0}, "on_each_pair's_order": {"agree": 222, "disagree": 28, "too_close_to_tell": 3}}, "RPBE against r2SCAN": {"on_each_member's_sign": {"agree": 23, "disagree": 0}, "on_each_pair's_order": {"agree": 223, "disagree": 24, "too_close_to_tell": 6}, "mean_difference": -2.91, "mean_absolute_difference_as_percent_of_the_mean_size": 30.0, "mean_absolute_difference_in_changes_between_members_as_percent_of_their_mean_size": 35.8}, "PBEsol against r2SCAN": {"on_each_member's_sign": {"agree": 22, "disagree": 0}, "on_each_pair's_order": {"agree": 200, "disagree": 28, "too_close_to_tell": 3}, "mean_difference": 8.21, "mean_absolute_difference_as_percent_of_the_mean_size": 51.6, "mean_absolute_difference_in_changes_between_members_as_percent_of_their_mean_size": 37.4}}}, {"quantity": "the strain at the peak, in per cent", "methods_and_checks": [{"for": ["tension along [0 0 0 1]", "tension along [1 0 -1 0]", "tension along [1 0 -1 1]", "tension along [2 -1 -1 0]", "tension along [2 -1 -1 3]"], "about": "The ideal strength is the first peak of the true stress against the engineering strain, along a path that keeps the cell's periodicity and the symmetry that the load leaves. It is an upper bound for a crystal with no defects, and real ones usually fail far below it. Each functional followed its own path in VASP 6.6.1 (a patched build). On the cases calculated so far, the main method missed its check against published measurements, most of them taken from abstracts or at second hand: the limit in tension should be at least the strength of the best whiskers, nanowires and sheets, and was 2.4 times that at the median of 31 axes. But it was over 10% below in 5, mostly fcc metals along [1 1 0], whose measurements are themselves doubtful. Over all, the order was right in 84% of the pairs whose measurements differ by over 30%."}, {"for": ["compression along [0 0 0 1]", "compression along [1 0 -1 0]", "compression along [2 -1 -1 0]", "uniaxial strain normal to (0 0 0 1)", "uniaxial strain normal to (1 0 -1 0)", "uniaxial strain normal to (1 1 -2 0)", "biaxial tension in (0 0 0 1)", "biaxial tension in (1 0 -1 0)", "biaxial tension in (1 1 -2 0)", "hydrostatic tension"], "about": "The ideal strength is the first peak of the true stress against the engineering strain, along a path that keeps the cell's periodicity and the symmetry that the load leaves. It is an upper bound for a crystal with no defects, and real ones usually fail far below it. Each functional followed its own path in VASP 6.6.1 (a patched build). Values of this sort haven't been checked against measurements."}, {"for": ["shear on (0 0 0 1) along [1 -1 0 0]", "shear on (0 0 0 1) along [2 -1 -1 0]", "shear on (1 0 -1 0) along [-1 2 -1 0]", "shear on (1 0 -1 0) along [0 0 0 1]", "shear on (1 0 -1 1) along [-1 2 -1 0]", "shear on (1 1 -2 0) along [0 0 0 1]", "shear on (1 1 -2 2) along [-1 -1 2 3]", "shear on (1 1 -2 2) along [1 1 -2 -3]"], "about": "The ideal strength is the first peak of the true stress against the engineering strain, along a path that keeps the cell's periodicity and the symmetry that the load leaves. It is an upper bound for a crystal with no defects, and real ones usually fail far below it. Each functional followed its own path in VASP 6.6.1 (a patched build). On the cases calculated so far, the main method missed its check against published measurements, most of them taken from abstracts or at second hand: a crystal's lowest limit in shear differed from the stress at an indenter's first pop-in by 38% (1.9 GPa) at the median of 22 crystals, and was the higher in 12, and the order was right in 83% of the pairs whose measurements differ by over 30%."}], "members": [{"member": "tension along [0 0 0 1]", "note": "In PBEsol the path becomes unstable at about 10.4% strain and 30.0 GPa, which is 74% of its highest stress, by a soft phonon at q = (0.667, -0.333, 0.5). Beyond that the crystal would leave this path. It may fail there, or turn into a less symmetric form that carries more, which wasn't followed. r²SCAN wrongly puts hcp Co 33 meV an atom above fcc, and in it the basal planes gain about 4 meV an atom by pairing up, even with no load. Where the load's symmetry allows, its path falls into that form, so an early peak of its own is probably the functional's fault.", "PBEsol": 25.0, "r2SCAN": 30.0, "RPBE": 25.0}, {"member": "tension along [1 0 -1 0]", "note": "In PBEsol the path becomes unstable at about 10.4% strain and 24.1 GPa, which is 77% of its highest stress, by a long elastic wave that runs along about (1, 0, 0) in x, y and z and moves the atoms along (0, 0, 1). Beyond that the crystal would leave this path. It may fail there, or turn into a less symmetric form that carries more, which wasn't followed. r²SCAN wrongly puts hcp Co 33 meV an atom above fcc, and in it the basal planes gain about 4 meV an atom by pairing up, even with no load. Where the load's symmetry allows, its path falls into that form, so an early peak of its own is probably the functional's fault.", "PBEsol": 22.5, "r2SCAN": 22.5, "RPBE": 25.0}, {"member": "tension along [1 0 -1 1]", "note": "r²SCAN wrongly puts hcp Co 33 meV an atom above fcc, and in it the basal planes gain about 4 meV an atom by pairing up, even with no load. Where the load's symmetry allows, its path falls into that form, so an early peak of its own is probably the functional's fault.", "PBEsol": 7.5, "r2SCAN": 6.2, "RPBE": 6.6}, {"member": "tension along [2 -1 -1 0]", "note": "The functionals peak at very different strains, so they may not fail in the same way. r²SCAN wrongly puts hcp Co 33 meV an atom above fcc, and in it the basal planes gain about 4 meV an atom by pairing up, even with no load. Where the load's symmetry allows, its path falls into that form, so an early peak of its own is probably the functional's fault.", "PBEsol": 8.1, "r2SCAN": 3.1, "RPBE": 7.0}, {"member": "tension along [2 -1 -1 3]", "note": "In PBEsol the path becomes unstable at very roughly 7.9% strain and 18.2 GPa, which is 90% of its highest stress, by a long elastic wave that runs along about (1, 0, 0) in x, y and z and moves the atoms along (0, -0.8, -0.6). The tests place it only between 17.7 and 19.1 GPa. Beyond that the crystal would leave this path. It may fail there, or turn into a less symmetric form that carries more, which wasn't followed. r²SCAN wrongly puts hcp Co 33 meV an atom above fcc, and in it the basal planes gain about 4 meV an atom by pairing up, even with no load. Where the load's symmetry allows, its path falls into that form, so an early peak of its own is probably the functional's fault.", "PBEsol": 10.6, "r2SCAN": 7.0, "RPBE": 10.0}, {"member": "compression along [0 0 0 1]", "note": "r²SCAN wrongly puts hcp Co 33 meV an atom above fcc, and in it the basal planes gain about 4 meV an atom by pairing up, even with no load. Where the load's symmetry allows, its path falls into that form, so an early peak of its own is probably the functional's fault.", "PBEsol": 16.0, "r2SCAN": 14.0, "RPBE": 14.0}, {"member": "compression along [1 0 -1 0]", "note": "The functionals peak at very different strains, so they may not fail in the same way. r²SCAN wrongly puts hcp Co 33 meV an atom above fcc, and in it the basal planes gain about 4 meV an atom by pairing up, even with no load. Where the load's symmetry allows, its path falls into that form, so an early peak of its own is probably the functional's fault.", "PBEsol": 8.4, "r2SCAN": 3.0, "RPBE": 7.4}, {"member": "compression along [2 -1 -1 0]", "note": "In PBEsol the path becomes unstable at about 11.9% strain and 66.4 GPa, which is 20% of its highest stress, by a long elastic wave that runs along about (0, 0, 1) in x, y and z and moves the atoms along (1, 0, 0). Beyond that the crystal would leave this path. It may fail there, or turn into a less symmetric form that carries more, which wasn't followed. In PBEsol there is no peak. The stress hadn't clearly fallen at a strain of 30.0%, where the path was ended. Its highest was 335.3 GPa. In PBEsol the structure changes abruptly, or the stress dips, just past 25.5% strain and 245.4 GPa, so its highest stress may be another form's. r²SCAN wrongly puts hcp Co 33 meV an atom above fcc, and in it the basal planes gain about 4 meV an atom by pairing up, even with no load. Where the load's symmetry allows, its path falls into that form, so an early peak of its own is probably the functional's fault.", "r2SCAN": 29.0, "RPBE": 26.5}, {"member": "shear on (0 0 0 1) along [1 -1 0 0]", "note": "r²SCAN wrongly puts hcp Co 33 meV an atom above fcc, and in it the basal planes gain about 4 meV an atom by pairing up, even with no load. Where the load's symmetry allows, its path falls into that form, so an early peak of its own is probably the functional's fault.", "PBEsol": 9.4, "r2SCAN": 8.8, "RPBE": 8.8}, {"member": "shear on (0 0 0 1) along [2 -1 -1 0]", "note": "In PBEsol the path becomes unstable at very roughly 10.6% strain and 9.45 GPa, which is 90% of its highest stress, by a long elastic wave that runs along about (-0.5, 0, 0.9) in x, y and z and moves the atoms along (0, 1, 0). The tests place it only between 9.41 and 10.0 GPa. Beyond that the crystal would leave this path. It may fail there, or turn into a less symmetric form that carries more, which wasn't followed. r²SCAN wrongly puts hcp Co 33 meV an atom above fcc, and in it the basal planes gain about 4 meV an atom by pairing up, even with no load. Where the load's symmetry allows, its path falls into that form, so an early peak of its own is probably the functional's fault.", "PBEsol": 14.9, "r2SCAN": 10.5, "RPBE": 14.0}, {"member": "shear on (1 0 -1 0) along [-1 2 -1 0]", "note": "The functionals peak at very different strains, so they may not fail in the same way. r²SCAN wrongly puts hcp Co 33 meV an atom above fcc, and in it the basal planes gain about 4 meV an atom by pairing up, even with no load. Where the load's symmetry allows, its path falls into that form, so an early peak of its own is probably the functional's fault.", "PBEsol": 12.2, "r2SCAN": 4.9, "RPBE": 10.5}, {"member": "shear on (1 0 -1 0) along [0 0 0 1]", "note": "r²SCAN wrongly puts hcp Co 33 meV an atom above fcc, and in it the basal planes gain about 4 meV an atom by pairing up, even with no load. Where the load's symmetry allows, its path falls into that form, so an early peak of its own is probably the functional's fault.", "PBEsol": 9.7, "r2SCAN": 8.8, "RPBE": 8.8}, {"member": "shear on (1 0 -1 1) along [-1 2 -1 0]", "note": "The functionals peak at very different strains, so they may not fail in the same way. r²SCAN wrongly puts hcp Co 33 meV an atom above fcc, and in it the basal planes gain about 4 meV an atom by pairing up, even with no load. Where the load's symmetry allows, its path falls into that form, so an early peak of its own is probably the functional's fault.", "PBEsol": 10.5, "r2SCAN": 5.7, "RPBE": 9.7}, {"member": "shear on (1 1 -2 0) along [0 0 0 1]", "note": "In PBEsol the path becomes unstable at very roughly 10.9% strain and 10.2 GPa, which is 87% of its highest stress, by a long elastic wave that runs along about (-0.8, 0, 0.6) in x, y and z and moves the atoms along (0, -1, 0). The tests place it only between 10.0 and 10.9 GPa. Beyond that the crystal would leave this path. It may fail there, or turn into a less symmetric form that carries more, which wasn't followed. r²SCAN wrongly puts hcp Co 33 meV an atom above fcc, and in it the basal planes gain about 4 meV an atom by pairing up, even with no load. Where the load's symmetry allows, its path falls into that form, so an early peak of its own is probably the functional's fault.", "PBEsol": 15.5, "r2SCAN": 10.5, "RPBE": 15.0}, {"member": "shear on (1 1 -2 2) along [-1 -1 2 3]", "note": "The functionals peak at very different strains, so they may not fail in the same way. r²SCAN wrongly puts hcp Co 33 meV an atom above fcc, and in it the basal planes gain about 4 meV an atom by pairing up, even with no load. Where the load's symmetry allows, its path falls into that form, so an early peak of its own is probably the functional's fault.", "PBEsol": 14.0, "r2SCAN": 8.8, "RPBE": 12.2}, {"member": "shear on (1 1 -2 2) along [1 1 -2 -3]", "note": "The functionals peak at very different strains, so they may not fail in the same way. r²SCAN wrongly puts hcp Co 33 meV an atom above fcc, and in it the basal planes gain about 4 meV an atom by pairing up, even with no load. Where the load's symmetry allows, its path falls into that form, so an early peak of its own is probably the functional's fault.", "PBEsol": 11.2, "r2SCAN": 4.4, "RPBE": 9.4}, {"member": "uniaxial strain normal to (0 0 0 1)", "note": "In PBEsol the path becomes unstable at about 10.7% strain and 32.0 GPa, which is 77% of its highest stress, by a soft phonon at q = (0.667, -0.333, 0.5). Beyond that the crystal would leave this path. It may fail there, or turn into a less symmetric form that carries more, which wasn't followed. r²SCAN wrongly puts hcp Co 33 meV an atom above fcc, and in it the basal planes gain about 4 meV an atom by pairing up, even with no load. Where the load's symmetry allows, its path falls into that form, so an early peak of its own is probably the functional's fault.", "PBEsol": 24.0, "r2SCAN": 30.0, "RPBE": 24.0}, {"member": "uniaxial strain normal to (1 0 -1 0)", "note": "In PBEsol the path becomes unstable at about 12.4% strain and 31.2 GPa, which is 81% of its highest stress, by a long elastic wave that runs along about (1, 0, 0) in x, y and z and moves the atoms along (0, 0, 1). Beyond that the crystal would leave this path. It may fail there, or turn into a less symmetric form that carries more, which wasn't followed. r²SCAN wrongly puts hcp Co 33 meV an atom above fcc, and in it the basal planes gain about 4 meV an atom by pairing up, even with no load. Where the load's symmetry allows, its path falls into that form, so an early peak of its own is probably the functional's fault.", "PBEsol": 27.0, "r2SCAN": 36.0, "RPBE": 27.0}, {"member": "uniaxial strain normal to (1 1 -2 0)", "note": "In PBEsol the path becomes unstable at about 11.8% strain and 26.1 GPa, which is 75% of its highest stress, by a long elastic wave that runs along about (-0.3, -0.5, 0.8) in x, y and z and moves the atoms along (0.3, 0.5, 0.8). Beyond that the crystal would leave this path. It may fail there, or turn into a less symmetric form that carries more, which wasn't followed. The functionals peak at very different strains, so they may not fail in the same way. r²SCAN wrongly puts hcp Co 33 meV an atom above fcc, and in it the basal planes gain about 4 meV an atom by pairing up, even with no load. Where the load's symmetry allows, its path falls into that form, so an early peak of its own is probably the functional's fault.", "PBEsol": 54.0, "r2SCAN": 4.5, "RPBE": 63.0}, {"member": "biaxial tension in (0 0 0 1)", "note": "r²SCAN wrongly puts hcp Co 33 meV an atom above fcc, and in it the basal planes gain about 4 meV an atom by pairing up, even with no load. Where the load's symmetry allows, its path falls into that form, so an early peak of its own is probably the functional's fault.", "PBEsol": 12.0, "r2SCAN": 11.1, "RPBE": 12.0}, {"member": "biaxial tension in (1 0 -1 0)", "note": "In PBEsol the path becomes unstable at about 6.8% strain and 21.1 GPa, which is 84% of its highest stress, by a soft phonon at q = (0.5, 0, 0). Beyond that the crystal would leave this path. It may fail there, or turn into a less symmetric form that carries more, which wasn't followed. The functionals peak at very different strains, so they may not fail in the same way. r²SCAN wrongly puts hcp Co 33 meV an atom above fcc, and in it the basal planes gain about 4 meV an atom by pairing up, even with no load. Where the load's symmetry allows, its path falls into that form, so an early peak of its own is probably the functional's fault.", "PBEsol": 12.0, "r2SCAN": 2.2, "RPBE": 8.5}, {"member": "biaxial tension in (1 1 -2 0)", "note": "In PBEsol the path becomes unstable at about 11.2% strain and 30.7 GPa, which is 79% of its highest stress, by a long elastic wave that runs along about (0, 0, 1) in x, y and z and moves the atoms along (1, 0, 0). Beyond that the crystal would leave this path. It may fail there, or turn into a less symmetric form that carries more, which wasn't followed. r²SCAN wrongly puts hcp Co 33 meV an atom above fcc, and in it the basal planes gain about 4 meV an atom by pairing up, even with no load. Where the load's symmetry allows, its path falls into that form, so an early peak of its own is probably the functional's fault.", "PBEsol": 24.0, "r2SCAN": 23.0, "RPBE": 24.0}, {"member": "hydrostatic tension", "note": "In PBEsol the path becomes unstable at about 6.3% strain and 28.6 GPa, which is 77% of its highest stress, by a soft phonon at Γ. Beyond that the crystal would leave this path. It may fail there, or turn into a less symmetric form that carries more, which wasn't followed. r²SCAN wrongly puts hcp Co 33 meV an atom above fcc, and in it the basal planes gain about 4 meV an atom by pairing up, even with no load. Where the load's symmetry allows, its path falls into that form, so an early peak of its own is probably the functional's fault.", "PBEsol": 14.0, "r2SCAN": 10.0, "RPBE": 14.0}], "agreement": {"margin": 2.0, "all methods": {"on_each_member's_sign": {"agree": 23, "disagree": 0}, "on_each_pair's_order": {"agree": 147, "disagree": 20, "too_close_to_tell": 86}}, "RPBE against r2SCAN": {"on_each_member's_sign": {"agree": 23, "disagree": 0}, "on_each_pair's_order": {"agree": 154, "disagree": 15, "too_close_to_tell": 84}, "mean_difference": 3.84, "mean_absolute_difference_as_percent_of_the_mean_size": 45.4, "mean_absolute_difference_in_changes_between_members_as_percent_of_their_mean_size": 81.0}, "PBEsol against r2SCAN": {"on_each_member's_sign": {"agree": 22, "disagree": 0}, "on_each_pair's_order": {"agree": 133, "disagree": 19, "too_close_to_tell": 79}, "mean_difference": 4.43, "mean_absolute_difference_as_percent_of_the_mean_size": 51.9, "mean_absolute_difference_in_changes_between_members_as_percent_of_their_mean_size": 85.2}}}]}